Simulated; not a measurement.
{"subject": "Diffusion of B along the coincidence interface of Ru(0001) with β-Si3N4(0001)", "series": ["Solutes and the host's own atoms diffusing along the coincidence interface of Ru(0001) with β-Si3N4(0001), in which the moving element changes", "Diffusion of B along interfaces of Ru (hcp), in which the liner or cap changes"], "method": "Plane-wave PAW r²SCAN, at a cutoff of 510 eV, with no spin–orbit coupling, zero-point energy, tunnelling or entropy. The periodic cell has 318 sites and one defect, 13.5 Å from its images. Its size is fixed, as are the atoms at its second interface, 12.5 Å away. The perfect crystal's cell has 96 sites, and meshes that are about as dense. A learned potential proposed the defect's forms and the hops between them, some of several atoms at once, from 4.5 Å into the Ru, where heights are negative, to 1.0 Å beyond the interface. The guest wasn't tried on the sites of the Si3N4 or inside that, where it may lie lower. An optimiser of ours then relaxed on r²SCAN's forces the forms that might be lowest, and the forms and saddles of the lowest routes, aiming at 0.03 eV/Å, on 2 k-points and with a Gaussian smearing of 0.25 eV. Those runs had no spin. For some lesser hop it found only a path that stays under the route's top, and no saddle. Hops in which atoms pass from site to site in a ring round the cell were left out. Each relaxed hop was traced from end to end, in steps that move no atom by more than about 1 Å, so a short one may have no points but its ends and its top. No frequencies were calculated. Each energy is a single point on 16 k-points, with a search for lower electronic states, extrapolated from a smearing of 0.15 eV. There the program solves a few k-points and interpolates to the rest, and the search's trials take a coarser mesh. The other methods are such single points on r²SCAN's deciding structures, on 16 k-points, scaled to their own volume of Ru: PBEsol (480 eV, lengths × 0.9954) and RPBE (480 eV, lengths × 1.0116). Lengths, charges and moments are r²SCAN's. A route is a chain of hops that carries B on without end, at least partly along the named direction, and its migration barrier is its highest point over that defect's lowest form. Each activation energy counts from the lowest state in its own cell, so where the interface binds the mover it can have a higher one than the crystal and still carry more. An activation energy adds the cost of forming that defect from the lowest state of B in the same cell, with the host's atoms taken from or given to the perfect crystal. B was made to travel only as an interstitial.", "known_errors": "In random cases without a gap, a second search, twice as hard and on another potential, changed the easiest direction's value by 0.03 eV on average (2% of the mean value), and by over 0.1 eV in 4 of 32, and the other direction's by 0.02 eV on average (1% of the mean value), and by over 0.1 eV in 3 of 32. In tests, mostly of metals' grain boundaries, a new search in a cell of about twice the area changed the easiest direction's value by 0.15 eV on average (8% of the mean value), and by over 0.1 eV in 7 of 12, and the other direction's by 0.13 eV on average (6% of the mean value), and by over 0.1 eV in 3 of 11. One ordered boundary or interface at 0 K isn't a real one, which is more disordered and has many routes.", "lab_check": "This sort missed its lab check, of activation energies along wires' interfaces. Differences between liners or caps were off by 0.39 eV, or 128% of their measured size. Real liners and caps are often amorphous, and ours are crystals.", "clean_interface": {"method": "r²SCAN", "surface_cells_of_wire_and_partner": [25, 3], "angle_between_their_shortest_lattice_vectors_deg": 30.0, "wire_strain_percent": 0, "partner_principal_strains_percent": [2.6, 2.6], "wire_thickness_A": 12.5, "partner_thickness_A": 12.0, "wire_atoms_in_a_full_layer": 25, "wire_atoms_added_at_the_interface": 0, "wires_outer_layers": [{"atoms": 25, "spacing_from_the_partners_first_layer_A": 2.01}], "pairs_across_the_interface": {"Ru-N": {"shortest_A": 2.09, "within_2.6_A": {"pairs_per_nm2": 11.4, "mean_A": 2.26}}, "Ru-Si": {"shortest_A": 2.3, "within_3.08_A": {"pairs_per_nm2": 17.1, "mean_A": 2.69}}}, "work_of_separation_J_m2": 2.63, "work_of_parting_one_layer_within_the_wire_J_m2": 5.14, "found_by": "learned potentials' searches over translations and the number of the wire's atoms, with the lowest forms relaxed in r²SCAN. The orientation and termination were chosen, and the interface was kept sharp."}, "in_the_perfect_crystal": [{"defect": "B on a site", "searched": {"PET-MAD": {"starts": 5, "forms": 1}, "r²SCAN": {"forms": 1}}, "forms": [{"form": "A", "B": {"neighbours_A": {"Ru": [2.2, 2.2, 2.42, 2.43, 2.51, 2.52]}, "next_atom_beyond_those_A": 2.78, "Voronoi_volume_A3": 12.8, "from_the_nearest_Ru_site_A": 0.63, "Bader_charge_e": -0.16}, "over_the_lowest_form_eV": {"r²SCAN": 0.0}}], "lowest_form_over_the_lowest_state_of_B_here_eV": {"r²SCAN": 1.07, "PBEsol": 1.0, "RPBE": 1.1}}, {"defect": "B as an interstitial", "searched": {"PET-MAD": {"starts": 19, "forms": 2, "paths": 4}, "r²SCAN": {"forms": 1, "paths": 1}}, "forms": [{"form": "A", "B": {"neighbours_A": {"Ru": [2.01, 2.02, 2.02, 2.02, 2.02, 2.02]}, "next_atom_beyond_those_A": 3.33, "Voronoi_volume_A3": 8.2, "Bader_charge_e": -0.12}, "over_the_lowest_form_eV": {"r²SCAN": 0.0}}], "lowest_form_over_the_lowest_state_of_B_here_eV": {"r²SCAN": 0.0, "PBEsol": 0.0, "RPBE": 0.0}, "main_hops": [{"hop": 1, "between_forms": ["A", "A"], "atoms_that_move_A": [["B", 2.13]], "B_at_the_top": {"neighbours_A": {"Ru": [1.87, 1.87, 1.87]}, "next_atom_beyond_those_A": 2.62, "Voronoi_volume_A3": 9.5, "Bader_charge_e": 0.64}, "top_over_its_two_ends_eV": {"r²SCAN": [1.75, 1.75]}, "top_over_the_lowest_form_eV": {"r²SCAN": 1.75}}], "lowest_route_in_any_direction": {"hops_in_a_repeat": 2, "repeat_A": 4.26, "highest_hop": 1, "migration_barrier_eV": {"r²SCAN": 1.75, "PBEsol": 1.81, "RPBE": 1.67}}}], "at_the_interface": [{"defect": "B on a site", "searched": {"PET-MAD": {"starts": 34, "forms": 18}, "r²SCAN": {"forms": 1}}, "forms": [{"form": "A", "B": {"height_A": -1.52, "neighbours_A": {"Ru": [2.18, 2.19, 2.21, 2.55, 2.6, 2.6, 2.75, 2.76, 2.81]}, "next_atom_beyond_those_A": 3.46, "Voronoi_volume_A3": 13.6, "from_the_nearest_Ru_site_A": 0.5, "Bader_charge_e": -0.2}, "over_the_lowest_form_eV": {"r²SCAN": 0.0}}], "lowest_form_over_the_lowest_state_of_B_here_eV": {"r²SCAN": 1.1, "PBEsol": 0.93, "RPBE": 1.05}}, {"defect": "B as an interstitial", "searched": {"PET-MAD": {"starts": 188, "forms": 48, "paths": 347}, "r²SCAN": {"forms": 10, "paths": 6, "further_tops_looked_at": 6}}, "forms": [{"form": "A", "B": {"height_A": 0.22, "neighbours_A": {"N": [1.43]}, "next_atom_beyond_those_A": 2.02, "Voronoi_volume_A3": 10.9, "Bader_charge_e": 0.79}, "over_the_lowest_form_eV": {"r²SCAN": 0.0}}, {"form": "B", "B": {"height_A": -1.66, "neighbours_A": {"Ru": [1.95, 2.0, 2.16, 2.23, 2.38]}, "next_atom_beyond_those_A": 2.48, "Voronoi_volume_A3": 10.3, "Bader_charge_e": 0.1}, "atoms_between_sites": ["B", "Ru"], "host_atoms_well_off_their_sites": 1, "over_the_lowest_form_eV": {"r²SCAN": 1.24}}, {"form": "C", "B": {"height_A": -1.75, "neighbours_A": {"Ru": [1.92, 2.02, 2.08, 2.24, 2.39, 2.44]}, "next_atom_beyond_those_A": 2.83, "Voronoi_volume_A3": 10.0, "Bader_charge_e": 0.19}, "atoms_between_sites": ["B", "Ru"], "host_atoms_well_off_their_sites": 1, "over_the_lowest_form_eV": {"r²SCAN": 1.35}}, {"form": "D", "B": {"height_A": -1.72, "neighbours_A": {"Ru": [1.92, 2.03, 2.09, 2.16, 2.19]}, "next_atom_beyond_those_A": 2.63, "Voronoi_volume_A3": 9.5, "Bader_charge_e": 0.17}, "atoms_between_sites": ["B", "Ru"], "host_atoms_well_off_their_sites": 1, "over_the_lowest_form_eV": {"r²SCAN": 1.37}}, {"form": "E", "B": {"height_A": -1.83, "neighbours_A": {"Ru": [1.97, 1.99, 1.99, 2.0, 2.12, 2.19]}, "next_atom_beyond_those_A": 3.15, "Voronoi_volume_A3": 8.6, "Bader_charge_e": -0.05}, "over_the_lowest_form_eV": {"r²SCAN": 1.37}}, {"form": "F", "B": {"height_A": -1.56, "neighbours_A": {"Ru": [2.03, 2.04, 2.05, 2.14, 2.34, 2.38, 2.46]}, "next_atom_beyond_those_A": 3.23, "Voronoi_volume_A3": 9.7, "Bader_charge_e": -0.06}, "atoms_between_sites": ["B", "Ru", "Ru"], "over_the_lowest_form_eV": {"r²SCAN": 1.48}}], "lowest_form_over_the_lowest_state_of_B_here_eV": {"r²SCAN": 0.0, "PBEsol": 0.0, "RPBE": 0.0}, "main_hops": [{"hop": 1, "between_forms": ["B", "F"], "atoms_that_move_A": [["B", 1.74]], "B_at_the_top": {"height_A": -1.66, "neighbours_A": {"Ru": [1.97, 2.04, 2.09, 2.1, 2.14]}, "next_atom_beyond_those_A": 2.54, "Voronoi_volume_A3": 9.5, "Bader_charge_e": 0.04}, "top": "A saddle that converged only to 0.19 eV/Å.", "top_over_its_two_ends_eV": {"r²SCAN": [0.37, 0.12]}, "top_over_the_lowest_form_eV": {"r²SCAN": 1.6}}, {"hop": 2, "between_forms": ["C", "B"], "atoms_that_move_A": [["B", 2.21], ["Ru", 1.13], ["Ru", 0.98]], "B_at_the_top": {"height_A": -1.74, "neighbours_A": {"Ru": [1.93, 1.97, 2.11, 2.17, 2.18]}, "next_atom_beyond_those_A": 2.63, "Voronoi_volume_A3": 9.8, "Bader_charge_e": 0.16}, "top_over_its_two_ends_eV": {"r²SCAN": [0.32, 0.43]}, "top_over_the_lowest_form_eV": {"r²SCAN": 1.66}}, {"hop": 3, "between_forms": ["D", "E"], "atoms_that_move_A": [["B", 2.04]], "B_at_the_top": {"height_A": -1.83, "neighbours_A": {"Ru": [1.87, 1.97, 2.1, 2.27, 2.34]}, "next_atom_beyond_those_A": 2.53, "Voronoi_volume_A3": 9.9, "Bader_charge_e": 0.26}, "top_over_its_two_ends_eV": {"r²SCAN": [0.48, 0.48]}, "top_over_the_lowest_form_eV": {"r²SCAN": 1.86}}, {"hop": 4, "between_forms": ["D", "E"], "atoms_that_move_A": [["B", 2.1]], "B_at_the_top": {"height_A": -1.82, "neighbours_A": {"Ru": [1.88, 1.96, 2.09, 2.17]}, "next_atom_beyond_those_A": 2.44, "Voronoi_volume_A3": 9.9, "Bader_charge_e": 0.26}, "top_over_its_two_ends_eV": {"r²SCAN": [0.54, 0.54]}, "top_over_the_lowest_form_eV": {"r²SCAN": 1.91}}], "lowest_route_along_[2-1-10]": {"hops_in_a_repeat": 8, "repeat_A": {"[2-1-10]": 13.52, "[01-10]": 0.0}, "highest_hop": 4, "migration_barrier_eV": {"r²SCAN": 1.91, "PBEsol": 1.95, "RPBE": 1.82}}, "lowest_route_along_[01-10]": {"hops_in_a_repeat": 8, "repeat_A": {"[2-1-10]": 6.76, "[01-10]": 11.71}, "highest_hop": 4, "migration_barrier_eV": {"r²SCAN": 1.91, "PBEsol": 1.95, "RPBE": 1.82}}}], "result": {"in the perfect crystal": {"carried_in_r²SCAN_by": "B as an interstitial", "activation_energy_eV": {"r²SCAN": 1.75, "PBEsol": 1.81, "RPBE": 1.67}}, "along [2-1-10]": {"carried_in_r²SCAN_by": "B as an interstitial", "activation_energy_eV": {"r²SCAN": 1.91, "PBEsol": 1.95, "RPBE": 1.82}}, "along [01-10]": {"carried_in_r²SCAN_by": "B as an interstitial", "activation_energy_eV": {"r²SCAN": 1.91, "PBEsol": 1.95, "RPBE": 1.82}}, "segregation_energy_eV_negative_if_bound": {"r²SCAN": -1.85, "PBEsol": -1.78, "RPBE": -1.68}, "easiest_top_over_the_lowest_state_in_the_perfect_crystal_eV": {"r²SCAN": 0.06, "PBEsol": 0.17, "RPBE": 0.14}, "easiest_direction_less_the_perfect_crystal_eV": {"r²SCAN": 0.16, "PBEsol": 0.14, "RPBE": 0.15}, "agreement": "The methods agree on the sign. In r²SCAN, PBEsol and RPBE the activation energy is higher along the interface. They span 0.02 eV, or 12% of the largest.", "with_the_segregation_energy_counted": {"about": "That difference plus the segregation energy is the change in the activation energy of the flux of B, while it's dilute and in equilibrium with the perfect crystal. A strongly bound one soon fills its sites, and then gains less.", "easiest_direction_less_the_perfect_crystal_eV": {"r²SCAN": -1.69, "PBEsol": -1.64, "RPBE": -1.53}, "agreement": "The methods agree on the sign. In r²SCAN, PBEsol and RPBE that flux has a lower activation energy along the interface. They span 0.16 eV, or 9% of the largest."}, "log10_rates": {"about": "The common logarithm of (kT/h) exp(−E/kT), per second, with that activation energy as E. The prefactor is assumed, and entropies and correlation are left out, so it may be off by a few powers of ten.", "at_100_C": {"easiest direction": {"r²SCAN": -12.9, "PBEsol": -13.4, "RPBE": -11.7, "spread": 1.7}, "perfect crystal": {"r²SCAN": -10.7, "PBEsol": -11.6, "RPBE": -9.7, "spread": 1.9}}, "at_400_C": {"easiest direction": {"r²SCAN": -1.2, "PBEsol": -1.5, "RPBE": -0.5, "spread": 1.0}, "perfect crystal": {"r²SCAN": 0.0, "PBEsol": -0.4, "RPBE": 0.6, "spread": 1.0}}}}, "structures": {"of": "B as an interstitial, at the interface, relaxed in r²SCAN", "cell_A": [[13.5215, 0.0, 0.0], [-6.7608, 11.71, 0.0], [0.0, 0.0, 24.551]], "interface_at_z_A": 12.28, "symbols": "Ru Ru Ru Ru Ru Ru Ru Ru Ru Ru Ru Ru Ru Ru Ru Ru Ru Ru Ru Ru Ru Ru Ru Ru Ru Si Si Si N N N N Si Si Si N N N N Si Si Si N N N N Si Si Si N N N N Si Si Si N N N N Si Si Si N N N N Ru Ru Ru Ru Ru Ru Ru Ru Ru Ru Ru Ru Ru Ru Ru Ru Ru Ru Ru Ru Ru Ru Ru Ru Ru Ru Ru Ru Ru Ru Ru Ru Ru Ru Ru Ru Ru Ru Ru Ru Ru Ru Ru Ru Ru Ru Ru Ru Ru Ru Ru Ru Ru Ru Ru Ru Ru Ru Ru Ru Ru Ru Ru Ru Ru Ru Ru Ru Ru Ru Ru Ru Ru Ru Ru Ru Ru Ru Ru Ru Ru Ru Ru Ru Ru Ru Ru Ru Ru Ru Ru Ru Ru Ru Ru Ru Ru Ru Ru Ru Ru Ru Ru Ru Ru Ru Ru Ru Ru Ru Ru Ru Ru Ru Ru Ru Ru Ru Ru Ru Ru Ru Ru Ru Ru Si Si Si N N N N Si Si Si N N N N Si Si Si N N N N Si Si Si N N N N Si Si Si N N N N Si Si Si N N N N Si Si Si N N N N Si Si Si N N N N Si Si Si N N N N Si Si Si N N N N Si Si Si N N N N Si Si Si N N N N Si Si Si N N N N Si Si Si N N N N Si Si Si N N N N Si Si Si N N N N Si Si Si N N N N Si Si Si N N N N B", "lowest_form_A": [[4.95, 10.17, 0.68], [10.39, 0.82, 0.84], [9.0, 3.11, 0.68], [7.59, 5.4, 0.71], [6.31, 7.77, 0.62], [-5.88, 10.24, 0.71], [-0.46, 0.89, 0.66], [-1.81, 3.14, 0.74], [-3.13, 5.49, 0.62], [-4.51, 7.81, 0.79], [-3.19, 10.16, 0.62], [2.24, 0.79, 0.64], [0.85, 3.18, 0.82], [-0.44, 5.47, 0.64], [-1.72, 7.78, 0.71], [-0.43, 10.15, 0.68], [4.94, 0.76, 0.74], [3.58, 3.05, 0.82], [2.33, 5.48, 0.82], [1.0, 7.76, 0.66], [2.27, 10.11, 0.84], [7.61, 0.78, 0.84], [6.22, 3.07, 0.66], [4.96, 5.45, 0.64], [3.63, 7.81, 0.74], [5.56, 6.4, 21.94], [5.19, 9.4, 21.88], [2.72, 7.6, 21.95], [4.49, 7.79, 22.01], [11.28, 1.07, 21.82], [6.95, 1.43, 21.82], [2.04, 9.21, 21.82], [-1.22, 10.32, 21.88], [5.22, 1.65, 21.95], [-4.0, 11.5, 21.94], [4.5, 0.03, 22.01], [4.53, 5.0, 21.82], [0.17, 5.33, 21.82], [2.06, 1.39, 21.82], [-1.19, 2.46, 21.95], [-1.56, 5.52, 21.94], [9.54, 3.7, 21.88], [-2.23, 3.9, 22.01], [-2.26, 8.89, 21.8], [6.95, 9.22, 21.8], [8.83, 5.32, 21.8], [7.97, 1.47, 23.22], [1.5, 10.07, 23.22], [10.8, 0.17, 23.22], [9.01, 0.0, 23.22], [2.04, 6.82, 23.37], [6.61, 6.43, 23.38], [4.72, 10.33, 23.2], [1.08, 5.34, 23.28], [1.6, 2.17, 23.28], [4.08, 4.2, 23.28], [2.25, 3.9, 23.21], [-4.5, 10.58, 23.38], [-0.18, 10.26, 23.2], [4.88, 2.63, 23.37], [7.9, 9.18, 23.23], [8.38, 6.16, 23.23], [-2.76, 8.08, 23.23], [-4.51, 7.81, 23.18], [8.97, 2.83, 23.2], [-0.17, 2.26, 23.37], [-2.11, 6.41, 23.38], [3.64, 10.95, 2.86], [9.0, 1.59, 2.86], [7.65, 3.9, 2.76], [6.32, 6.28, 2.84], [4.99, 8.61, 2.73], [6.3, 10.95, 2.76], [11.74, 1.58, 2.79], [10.34, 3.93, 2.73], [9.02, 6.21, 2.75], [7.63, 8.62, 2.76], [-4.48, 10.92, 2.84], [0.92, 1.55, 2.78], [-0.49, 3.94, 2.81], [-1.82, 6.24, 2.85], [-3.12, 8.61, 2.76], [-1.8, 10.91, 2.73], [3.6, 1.52, 2.8], [2.26, 3.91, 2.82], [0.88, 6.25, 2.78], [-0.43, 8.59, 2.76], [0.9, 10.91, 2.86], [6.29, 1.58, 2.78], [4.97, 3.93, 2.78], [3.66, 6.27, 2.8], [2.26, 8.57, 2.78], [4.98, 10.15, 4.92], [10.38, 0.81, 4.93], [9.02, 3.16, 4.92], [7.67, 5.47, 4.9], [6.31, 7.83, 4.91], [7.66, 10.16, 4.9], [-0.45, 0.8, 4.92], [11.71, 3.13, 4.93], [10.36, 5.46, 4.92], [-4.5, 7.82, 4.9], [-3.14, 10.16, 4.92], [2.25, 0.79, 4.9], [0.89, 3.13, 4.92], [-0.45, 5.48, 4.91], [-1.79, 7.82, 4.89], [-0.46, 10.15, 4.92], [4.97, 0.79, 4.92], [3.62, 3.13, 4.92], [2.26, 5.49, 4.92], [0.91, 7.82, 4.92], [2.27, 10.15, 4.92], [7.65, 0.8, 4.92], [6.32, 3.14, 4.92], [4.97, 5.47, 4.91], [3.62, 7.83, 4.93], [3.62, 10.95, 7.08], [9.04, 1.59, 7.08], [7.68, 3.92, 7.07], [6.33, 6.26, 7.08], [4.96, 8.61, 7.07], [6.31, 10.94, 7.06], [11.75, 1.57, 7.09], [10.39, 3.91, 7.07], [9.03, 6.28, 7.03], [7.68, 8.6, 7.04], [-4.5, 10.95, 7.07], [0.91, 1.59, 7.09], [-0.43, 3.91, 7.1], [-1.79, 6.27, 7.07], [-3.16, 8.61, 7.03], [-1.79, 10.97, 7.04], [3.62, 1.6, 7.09], [2.26, 3.92, 7.04], [0.92, 6.25, 7.07], [-0.43, 8.62, 7.04], [0.92, 10.96, 7.06], [6.32, 1.6, 7.08], [4.96, 3.92, 7.08], [3.6, 6.26, 7.09], [2.26, 8.6, 7.07], [4.96, 10.17, 9.2], [10.39, 0.8, 9.21], [9.03, 3.14, 9.21], [7.74, 5.48, 9.15], [6.34, 7.84, 9.14], [7.63, 10.12, 9.14], [-0.42, 0.77, 9.25], [-1.73, 3.11, 9.21], [10.37, 5.5, 9.16], [-4.5, 7.82, 9.22], [-3.13, 10.16, 9.14], [2.26, 0.84, 9.15], [0.91, 3.12, 9.26], [-0.41, 5.48, 9.16], [-1.79, 7.89, 9.11], [-0.44, 10.22, 9.14], [4.97, 0.88, 9.2], [3.64, 3.16, 9.26], [2.24, 5.5, 9.25], [0.9, 7.8, 9.19], [2.25, 10.17, 9.2], [7.68, 0.84, 9.2], [6.34, 3.18, 9.24], [4.95, 5.47, 9.16], [3.56, 7.8, 9.2], [3.56, 10.96, 11.25], [9.06, 1.55, 11.27], [7.7, 4.02, 11.33], [6.37, 6.28, 11.11], [4.92, 8.49, 11.21], [6.39, 10.88, 11.31], [11.74, 1.45, 11.28], [10.51, 3.95, 11.22], [9.03, 6.22, 11.3], [7.61, 8.62, 11.3], [-4.52, 10.92, 11.09], [0.97, 1.53, 11.36], [-0.34, 3.93, 11.39], [-1.82, 6.31, 11.18], [-3.2, 8.69, 11.24], [-1.86, 11.06, 11.21], [3.56, 1.67, 11.4], [2.26, 3.93, 11.26], [0.87, 6.23, 11.36], [-0.4, 8.75, 11.2], [0.94, 11.01, 11.22], [6.44, 1.66, 11.28], [4.98, 4.01, 11.34], [3.55, 6.19, 11.35], [2.15, 8.68, 11.27], [5.6, 6.35, 13.27], [5.28, 9.51, 13.31], [2.84, 7.54, 13.33], [4.61, 7.86, 13.35], [11.28, 1.21, 13.32], [6.81, 1.35, 13.32], [2.17, 9.11, 13.32], [-1.16, 10.04, 13.29], [5.1, 1.48, 13.33], [-4.05, 11.41, 13.28], [-2.24, 11.49, 13.35], [4.49, 4.99, 13.22], [0.13, 5.28, 13.24], [2.11, 1.36, 13.23], [-1.23, 2.61, 13.33], [-1.6, 5.59, 13.34], [9.36, 3.7, 13.3], [11.12, 3.98, 13.37], [-2.33, 8.72, 13.44], [6.98, 9.35, 13.23], [8.63, 5.26, 13.22], [7.9, 1.37, 14.62], [1.58, 10.04, 14.62], [10.74, 0.24, 14.62], [8.99, -0.02, 14.56], [2.25, 6.68, 14.73], [6.51, 6.33, 14.74], [4.73, 10.35, 14.71], [1.19, 5.28, 14.63], [1.56, 2.27, 14.62], [3.98, 4.08, 14.61], [2.24, 3.88, 14.52], [-4.53, 10.61, 14.75], [-0.18, 10.14, 14.71], [4.66, 2.45, 14.72], [7.95, 9.23, 14.66], [8.22, 6.15, 14.65], [-2.9, 7.91, 14.83], [-4.61, 7.76, 14.65], [8.92, 2.81, 14.71], [-0.19, 2.5, 14.72], [-2.1, 6.36, 14.81], [5.5, 6.36, 16.14], [5.2, 9.42, 16.12], [2.72, 7.6, 16.14], [4.48, 7.8, 16.11], [11.25, 1.04, 16.11], [6.96, 1.4, 16.11], [2.03, 9.21, 16.12], [-1.22, 10.24, 16.12], [5.21, 1.6, 16.14], [-4.02, 11.51, 16.14], [4.5, -0.03, 16.11], [4.49, 4.91, 16.09], [0.21, 5.32, 16.11], [2.01, 1.41, 16.1], [-1.22, 2.45, 16.14], [-1.55, 5.48, 16.19], [9.48, 3.68, 16.12], [11.25, 3.87, 16.13], [-2.3, 8.83, 16.18], [6.96, 9.24, 16.11], [8.75, 5.29, 16.1], [7.95, 1.41, 17.54], [1.53, 10.08, 17.54], [10.76, 0.18, 17.54], [9.0, -0.02, 17.53], [2.22, 6.75, 17.59], [6.51, 6.34, 17.57], [4.72, 10.28, 17.56], [1.2, 5.31, 17.55], [1.53, 2.27, 17.54], [4.0, 4.07, 17.54], [2.24, 3.88, 17.53], [-4.53, 10.66, 17.58], [-0.23, 10.24, 17.56], [4.73, 2.46, 17.58], [7.96, 9.22, 17.54], [8.27, 6.17, 17.53], [-2.77, 7.97, 17.6], [-4.53, 7.78, 17.55], [8.98, 2.84, 17.56], [-0.23, 2.44, 17.58], [-2.03, 6.36, 17.61], [5.54, 6.37, 19.02], [5.21, 9.41, 18.99], [2.74, 7.6, 19.03], [4.5, 7.79, 19.03], [11.28, 1.02, 18.98], [6.97, 1.44, 18.98], [2.0, 9.21, 18.98], [-1.22, 10.28, 19.0], [5.21, 1.61, 19.03], [-4.02, 11.51, 19.02], [4.5, -0.01, 19.03], [4.51, 4.93, 18.98], [0.22, 5.34, 18.99], [2.01, 1.41, 18.98], [-1.22, 2.46, 19.03], [-1.54, 5.5, 19.05], [9.5, 3.7, 18.99], [-2.26, 3.89, 19.04], [-2.25, 8.84, 19.0], [6.97, 9.24, 18.98], [8.76, 5.31, 18.97], [7.97, 1.43, 20.41], [1.53, 10.09, 20.41], [10.77, 0.18, 20.41], [9.01, -0.0, 20.44], [2.24, 6.76, 20.47], [6.53, 6.37, 20.46], [4.73, 10.27, 20.42], [1.21, 5.32, 20.42], [1.54, 2.28, 20.42], [4.01, 4.09, 20.42], [2.25, 3.9, 20.44], [-4.52, 10.66, 20.47], [-0.23, 10.28, 20.42], [4.73, 2.48, 20.47], [7.97, 9.23, 20.4], [8.29, 6.19, 20.4], [-2.76, 7.98, 20.42], [-4.51, 7.8, 20.42], [9.01, 2.86, 20.42], [-0.22, 2.46, 20.47], [-2.04, 6.37, 20.48], [5.08, -3.85, 12.49]], "top_of_the_easiest_route_A": [[4.95, 10.17, 0.68], [10.39, 0.82, 0.84], [9.0, 3.11, 0.68], [7.59, 5.4, 0.71], [6.31, 7.77, 0.62], [-5.88, 10.24, 0.71], [-0.46, 0.89, 0.66], [-1.81, 3.14, 0.74], [-3.13, 5.49, 0.62], [-4.51, 7.81, 0.79], [-3.19, 10.16, 0.62], [2.24, 0.79, 0.64], [0.85, 3.18, 0.82], [-0.44, 5.47, 0.64], [-1.72, 7.78, 0.71], [-0.43, 10.15, 0.68], [4.94, 0.76, 0.74], [3.58, 3.05, 0.82], [2.33, 5.48, 0.82], [1.0, 7.76, 0.66], [2.27, 10.11, 0.84], [7.61, 0.78, 0.84], [6.22, 3.07, 0.66], [4.96, 5.45, 0.64], [3.63, 7.81, 0.74], [5.56, 6.4, 21.94], [5.19, 9.4, 21.88], [2.72, 7.6, 21.95], [4.49, 7.79, 22.01], [11.28, 1.07, 21.82], [6.95, 1.43, 21.82], [2.04, 9.21, 21.82], [-1.22, 10.32, 21.88], [5.22, 1.65, 21.95], [-4.0, 11.5, 21.94], [4.5, 0.03, 22.01], [4.53, 5.0, 21.82], [0.17, 5.33, 21.82], [2.06, 1.39, 21.82], [-1.19, 2.46, 21.95], [-1.56, 5.52, 21.94], [9.54, 3.7, 21.88], [-2.23, 3.9, 22.01], [-2.26, 8.89, 21.8], [6.95, 9.22, 21.8], [8.83, 5.32, 21.8], [7.97, 1.47, 23.22], [1.5, 10.07, 23.22], [10.8, 0.17, 23.22], [9.01, 0.0, 23.22], [2.04, 6.82, 23.37], [6.61, 6.43, 23.38], [4.72, 10.33, 23.2], [1.08, 5.34, 23.28], [1.6, 2.17, 23.28], [4.08, 4.2, 23.28], [2.25, 3.9, 23.21], [-4.5, 10.58, 23.38], [-0.18, 10.26, 23.2], [4.88, 2.63, 23.37], [7.9, 9.18, 23.23], [8.38, 6.16, 23.23], [-2.76, 8.08, 23.23], [-4.51, 7.81, 23.18], [8.97, 2.83, 23.2], [-0.17, 2.26, 23.37], [-2.11, 6.41, 23.38], [3.64, 10.94, 2.86], [8.99, 1.59, 2.86], [7.65, 3.89, 2.76], [6.32, 6.28, 2.84], [4.99, 8.61, 2.74], [6.3, 10.95, 2.76], [11.74, 1.58, 2.78], [10.34, 3.92, 2.73], [9.02, 6.21, 2.76], [7.63, 8.62, 2.75], [-4.49, 10.92, 2.84], [0.92, 1.55, 2.78], [-0.49, 3.94, 2.8], [-1.82, 6.24, 2.84], [-3.11, 8.62, 2.75], [-1.8, 10.91, 2.74], [3.6, 1.52, 2.81], [2.26, 3.91, 2.82], [0.88, 6.25, 2.78], [-0.43, 8.59, 2.76], [0.9, 10.91, 2.86], [6.29, 1.58, 2.79], [4.97, 3.93, 2.78], [3.66, 6.27, 2.81], [2.26, 8.57, 2.79], [4.97, 10.15, 4.92], [10.37, 0.8, 4.93], [9.01, 3.15, 4.91], [7.67, 5.47, 4.89], [6.3, 7.83, 4.92], [7.66, 10.16, 4.9], [-0.45, 0.79, 4.92], [11.73, 3.12, 4.92], [10.36, 5.46, 4.91], [-4.51, 7.82, 4.9], [-3.14, 10.16, 4.92], [2.26, 0.79, 4.91], [0.9, 3.13, 4.92], [-0.44, 5.48, 4.89], [-1.8, 7.84, 4.89], [-0.47, 10.15, 4.92], [4.97, 0.78, 4.93], [3.62, 3.13, 4.92], [2.26, 5.49, 4.92], [0.91, 7.82, 4.92], [2.26, 10.15, 4.93], [7.65, 0.79, 4.93], [6.31, 3.13, 4.93], [4.97, 5.47, 4.91], [3.61, 7.83, 4.93], [3.6, 10.94, 7.08], [9.02, 1.58, 7.08], [7.69, 3.93, 7.06], [6.33, 6.27, 7.08], [4.94, 8.61, 7.07], [6.31, 10.94, 7.06], [11.75, 1.57, 7.08], [10.38, 3.85, 6.99], [9.03, 6.28, 7.02], [7.66, 8.6, 7.01], [-4.51, 10.95, 7.07], [0.91, 1.59, 7.09], [-0.42, 3.91, 7.08], [-1.75, 6.29, 7.01], [-3.15, 8.61, 7.03], [-1.78, 10.97, 7.08], [3.62, 1.6, 7.09], [2.27, 3.92, 7.04], [0.93, 6.26, 7.08], [-0.45, 8.62, 7.07], [0.9, 10.95, 7.09], [6.32, 1.6, 7.1], [4.97, 3.92, 7.09], [3.6, 6.26, 7.09], [2.24, 8.6, 7.09], [4.95, 10.18, 9.2], [10.38, 0.8, 9.2], [9.02, 3.15, 9.22], [7.76, 5.48, 9.14], [6.32, 7.85, 9.15], [7.62, 10.12, 9.15], [-0.43, 0.78, 9.24], [-1.74, 3.11, 9.2], [10.47, 5.4, 8.98], [-4.53, 7.88, 9.15], [-3.14, 10.16, 9.15], [2.26, 0.83, 9.15], [0.92, 3.11, 9.26], [-0.41, 5.48, 9.15], [-1.83, 7.87, 9.15], [-0.45, 10.17, 9.21], [4.98, 0.88, 9.22], [3.65, 3.16, 9.27], [2.24, 5.5, 9.26], [0.86, 7.82, 9.25], [2.24, 10.17, 9.22], [7.67, 0.82, 9.21], [6.35, 3.2, 9.26], [4.96, 5.48, 9.16], [3.54, 7.8, 9.21], [3.56, 10.97, 11.26], [9.04, 1.55, 11.26], [7.75, 4.05, 11.35], [6.38, 6.32, 11.13], [4.88, 8.52, 11.22], [6.37, 10.93, 11.31], [11.71, 1.48, 11.26], [10.49, 3.91, 11.23], [8.74, 6.57, 12.1], [7.53, 8.68, 11.34], [-4.52, 10.92, 11.1], [0.98, 1.53, 11.35], [-0.33, 3.92, 11.39], [-1.85, 6.26, 11.12], [-3.12, 8.63, 11.32], [-1.88, 11.04, 11.22], [3.57, 1.67, 11.39], [2.27, 3.93, 11.25], [0.83, 6.24, 11.35], [-0.55, 8.57, 11.32], [0.93, 11.02, 11.26], [6.45, 1.7, 11.3], [4.98, 4.03, 11.35], [3.56, 6.2, 11.36], [2.13, 8.69, 11.29], [5.64, 6.37, 13.3], [5.28, 9.52, 13.32], [2.86, 7.53, 13.33], [4.63, 7.86, 13.36], [11.32, 1.2, 13.32], [6.82, 1.38, 13.33], [2.14, 9.09, 13.33], [-1.16, 10.14, 13.31], [5.12, 1.54, 13.33], [-4.05, 11.44, 13.28], [-2.25, 11.55, 13.36], [4.52, 5.02, 13.24], [0.16, 5.28, 13.22], [2.11, 1.38, 13.23], [-1.19, 2.59, 13.33], [-1.57, 5.57, 13.29], [9.41, 3.62, 13.34], [11.16, 3.95, 13.37], [-2.18, 8.76, 13.24], [6.98, 9.38, 13.25], [8.61, 5.14, 13.45], [7.92, 1.36, 14.65], [1.59, 10.04, 14.63], [10.76, 0.24, 14.63], [9.01, -0.03, 14.56], [2.27, 6.68, 14.73], [6.53, 6.37, 14.8], [4.73, 10.35, 14.72], [1.21, 5.28, 14.62], [1.58, 2.28, 14.62], [4.0, 4.1, 14.63], [2.26, 3.89, 14.53], [-4.51, 10.62, 14.74], [-0.16, 10.2, 14.71], [4.67, 2.48, 14.73], [7.98, 9.23, 14.64], [8.24, 6.13, 14.79], [-2.75, 7.94, 14.64], [-4.53, 7.74, 14.54], [8.97, 2.76, 14.76], [-0.17, 2.5, 14.73], [-2.04, 6.37, 14.75], [5.51, 6.37, 16.18], [5.22, 9.42, 16.12], [2.73, 7.6, 16.15], [4.49, 7.8, 16.13], [11.27, 1.04, 16.12], [6.97, 1.4, 16.13], [2.03, 9.21, 16.12], [-1.21, 10.26, 16.11], [5.22, 1.61, 16.15], [-4.01, 11.51, 16.14], [4.51, -0.02, 16.11], [4.5, 4.92, 16.11], [0.23, 5.32, 16.1], [2.02, 1.41, 16.1], [-1.2, 2.45, 16.14], [-1.53, 5.49, 16.15], [9.51, 3.67, 16.16], [11.27, 3.87, 16.12], [-2.26, 8.82, 16.09], [6.98, 9.23, 16.1], [8.78, 5.28, 16.19], [7.96, 1.4, 17.55], [1.54, 10.08, 17.54], [10.77, 0.18, 17.54], [9.01, -0.02, 17.53], [2.23, 6.75, 17.59], [6.52, 6.35, 17.6], [4.74, 10.28, 17.56], [1.21, 5.32, 17.54], [1.54, 2.27, 17.54], [4.0, 4.08, 17.55], [2.25, 3.89, 17.53], [-4.52, 10.66, 17.58], [-0.23, 10.24, 17.55], [4.74, 2.47, 17.59], [7.97, 9.23, 17.54], [8.28, 6.18, 17.59], [-2.75, 7.98, 17.53], [-4.52, 7.79, 17.52], [9.0, 2.84, 17.59], [-0.22, 2.44, 17.58], [-2.02, 6.37, 17.58], [5.54, 6.37, 19.04], [5.22, 9.41, 19.0], [2.74, 7.61, 19.03], [4.5, 7.8, 19.04], [11.28, 1.03, 18.98], [6.98, 1.44, 18.99], [2.01, 9.22, 18.98], [-1.22, 10.28, 18.99], [5.22, 1.61, 19.03], [-4.01, 11.51, 19.02], [4.5, -0.01, 19.03], [4.51, 4.93, 18.99], [0.22, 5.34, 18.99], [2.02, 1.41, 18.99], [-1.21, 2.47, 19.03], [-1.54, 5.51, 19.03], [9.51, 3.7, 19.01], [-2.25, 3.9, 19.04], [-2.25, 8.83, 18.97], [6.98, 9.25, 18.97], [8.77, 5.31, 19.0], [7.98, 1.43, 20.41], [1.52, 10.09, 20.41], [10.78, 0.18, 20.41], [9.01, -0.0, 20.44], [2.24, 6.76, 20.47], [6.54, 6.37, 20.47], [4.73, 10.27, 20.42], [1.21, 5.33, 20.42], [1.54, 2.28, 20.42], [4.01, 4.09, 20.42], [2.25, 3.9, 20.44], [-4.51, 10.66, 20.47], [-0.23, 10.28, 20.42], [4.73, 2.48, 20.47], [7.97, 9.23, 20.4], [8.29, 6.2, 20.42], [-2.75, 7.99, 20.4], [-4.51, 7.81, 20.42], [9.02, 2.86, 20.43], [-0.22, 2.46, 20.47], [-2.03, 6.38, 20.47], [9.62, 6.37, 10.46]]}, "run_times": ["search for forms and paths on the learned potential PET-MAD, 17 runs (96 to 319 atoms): 2 to 1,412 s each on 8 vCPUs (AMD EPYC, Intel Xeon).", "search for forms and paths on the learned potential PET-MAD (319 atoms): 15,683 s on 16 vCPUs (AMD EPYC).", "force constants on the learned potential PET-MAD, from which DFT's optimiser starts, 9 runs (318 to 319 atoms): 170 to 545 s each on 8 vCPUs (AMD EPYC, Intel Xeon).", "r²SCAN relaxations of forms, paths and saddles in the DFT code, 14 runs (318 to 319 atoms): 15 to 255 s each on one H100.", "r²SCAN single point, with a search for lower electronic states, in the DFT code, 11 runs (318 to 319 atoms): 101 to 169 s each on one H100.", "PBEsol stresses of the perfect crystal, for its lattice, in the DFT code (2 atoms): 13 s on 16 vCPUs (AMD EPYC).", "PBEsol single point, with a search for lower electronic states, in the DFT code, 4 runs (318 to 319 atoms): 57 to 61 s each on one H100.", "RPBE stresses of the perfect crystal, for its lattice, in the DFT code (2 atoms): 13 s on 16 vCPUs (AMD EPYC).", "RPBE single point, with a search for lower electronic states, in the DFT code, 4 runs (318 to 319 atoms): 56 to 69 s each on one H100.", "r²SCAN single point, with a search for lower electronic states, in the DFT code (318 atoms): 100 s on one H200.", "PBEsol single point, with a search for lower electronic states, in the DFT code (318 atoms): 60 s on one H200.", "RPBE single point, with a search for lower electronic states, in the DFT code (318 atoms): 60 s on one H200.", "r²SCAN relaxations of forms, paths and saddles in the DFT code, 3 runs (96 to 97 atoms): 271 to 874 s each on 8 vCPUs (AMD EPYC, Intel Xeon).", "r²SCAN single point, with a search for lower electronic states, in the DFT code, 4 runs (96 to 97 atoms): 584 to 2,188 s each on 8 vCPUs (AMD EPYC, Intel Xeon).", "PBEsol single point, with a search for lower electronic states, in the DFT code, 4 runs (96 to 97 atoms): 355 to 631 s each on 8 vCPUs (AMD EPYC, AMD EPYC 9755).", "RPBE single point, with a search for lower electronic states, in the DFT code, 4 runs (96 to 97 atoms): 338 to 982 s each on 8 vCPUs (AMD EPYC, AMD EPYC 9755, Intel Xeon)."]}